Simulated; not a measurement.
{"reaction": "RuCl2(CO)2 + SiH4 → RuH(SiH3)Cl2(CO)2", "what": "Oxidative addition in the gas: the metal inserts into the Si–H bond of SiH4.", "about": "One reaction of two uncharged molecules in the gas. The first is a precursor for atomic layer or chemical vapour deposition, a fragment of one or the product of its earlier exchanges, and the other a co-reactant, etchant, by-product or radical that it may meet. Such reactions run where doses overlap, and are only analogues of those on a surface. The reaction was listed by rule, so the same pair may react faster in another way, and its molecules may never have been made. Each is taken as a monomer, though some, such as BH3 and many of Al's, dimerise. Formulas show which atoms are joined, and no multiple bonds.", "method": {"program": "PySCF 2.15.1, in Gaussian basis sets with density fitting. Elements beyond Kr have scalar-relativistic core potentials, and lighter ones no relativity.", "search": "The learned potential OrbMol-v2 searched each molecule's shapes, conformers and spins. It sought the path from random guesses with the bonds half made, and by drawing the free molecules together, and followed each saddle down on both sides. Isomers of one complex are taken to interconvert freely.", "structures": "The lowest few forms of each molecule and the lowest path's saddles were relaxed in ωB97X-D3(BJ), in def2-TZVP with def2-SVP on C and H. So were that path's intermediates, and the reactants' complex and the deepest one where the potential binds them by over 34 kJ/mol, in one whole spin. That functional also gave the harmonic vibrations (by finite differences), the dipoles, the Mayer bond orders and the Hirshfeld charges, whose free atoms are spherical, spin-restricted Hartree–Fock ones."}, "no_result": "No minimum was found in which RuH(SiH3)Cl2(CO)2 stays as it's written. In ωB97X-D3(BJ) the lowest of its 2 starts relaxed to a form in which a new Cl–Si bond has formed. So no path was sought.", "run_times": ["search over shapes, conformers and spins, with the learned potential OrbMol-v2, 3 runs (5 to 12 atoms): 13 to 52 s each on 4 vCPUs (AMD EPYC, Intel Xeon).", "ωB97X-D3(BJ) relaxations and vibrations, and single points in four functionals, in PySCF (7 atoms): 2,445 s on 16 vCPUs (AMD EPYC).", "ωB97X-D3(BJ) relaxations and vibrations, and single points in four functionals, in PySCF (5 atoms): 24 s on 4 vCPUs (AMD EPYC).", "ωB97X-D3(BJ) relaxations and vibrations, and single points in four functionals, in PySCF (12 atoms): 688 s on 8 vCPUs (Intel Xeon)."]}